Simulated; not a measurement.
{"formula": "Fr6BaCl8", "space_group": "Fm-3m", "property": "Bader charges", "method": {"name": "r²SCAN+rVV10, with Bader's analysis of the density", "program": "our DFT code", "known_error": "In our tests on over 100 crystals, our DFT code's and VASP's mean charges of an element differed by 0.01 e in the median, and by about 0.3 e at most, in perchlorates, where our DFT code's match a calculation with all the electrons."}, "notes": ["A Bader charge is not an oxidation state: in a salt it's usually smaller, and in an alloy it also counts how the atoms share the space.", "Our own script averages the atoms' charges, and gives any maximum of the density on a bond between two like atoms of a non-metal or metalloid to those atoms.", "The values leave out spin–orbit coupling.", "The remaining notes are on the crystal's structure and ground state.", "Nearly all the compounds of Fr from which the hull is built are copies of like elements' compounds, so a missing competing phase is likelier than usual.", "The gap of a halide in r²SCAN+rVV10 is typically 25 to 35% too narrow, by our tests.", "With spin–orbit coupling a gap in r²SCAN+rVV10 is usually too narrow, so it needn't be nearer the real one than the gap without."], "structure": {"cell": {"a": 14.084}, "sites": [["Fr", "24d", 0, 0.25, 0.25], ["Ba", "4a", 0, 0, 0], ["Cl", "8c", 0.25, 0.25, 0.25], ["Cl", "24e", 0.2172, 0, 0]], "relaxed_in": "r²SCAN+rVV10", "starting_structure": "a guess, made by putting other elements into another crystal's structure, with its cell estimated from like compounds, by learned potentials and a fit to DFT's volumes"}, "values": {"mean_charges_e": {"Fr": 0.87, "Ba": 1.59, "Cl": -0.85}, "mean_basin_volumes_Å3": {"Fr": 44.7, "Ba": 27.5, "Cl": 39.0}}, "ground_state": {"method": "r²SCAN+rVV10", "program": "our DFT code", "energy_above_hull_meV_per_atom": 69, "magnetic_order": "none"}, "notes_on_the_results": {"notes": ["The basins leave out 13% of the cell, where the density is under 0.001 electrons per bohr³."]}, "run_times": {"this_property": ["Our DFT code, r²SCAN+rVV10 single point with Bader charges (15 atoms, 4×4×4 k-mesh): 1.7 min on 4 vCPUs (Intel Xeon)."]}}